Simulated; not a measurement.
{"series": "Paramagnetic pairs with Ti on a site of Hf in monoclinic HfO₂, at the charge +2", "what_changes": "its partner (a small v is a vacancy)", "about": "These values are gathered from the members' own records, and the series may have further members that aren't given here. A pair of members is compared in the methods that have both. The methods disagree on it if two put it in opposite orders, each by more than any stated margin, and it's otherwise too close to tell if one is within that margin. Signs are counted likewise. A percentage is null where the mean size is within the margin. Agreement between methods doesn't show that they're right.", "quantities": [{"quantity": "the principal hyperfine coupling of ¹⁷⁷Hf, for the shell and along the axis where it's largest in HSE06, in MHz", "methods_and_checks": ["These are calculated by DFT in VASP, in HSE06, a dielectric-dependent PBE0, r²SCAN and PBEsol, all at HSE06's static structure, with no spin–orbit coupling. Even in the hybrids, a small isotropic part can be off by tens of per cent or more for that reason, as each record's tests on radicals show. Each cell has one k-point. For the same spin density a coupling goes as 1/S. Against measured couplings, HSE06's median error in size was 7% for nuclei other than transition-metal guests' own, which passed our check, and 39% for those, which missed it: d³ and d⁵ ions were too small, and the d⁷ and d⁸ ions of Co, Ni and Cu too large."], "members": [{"member": "Lu_Hf, S = 3/2", "note": "the PAW file's error in its metal's a is large", "HSE06": -10.6, "DD-PBE0": -10.4, "r²SCAN": -10.3, "PBEsol": -8.15}, {"member": "N_O, S = 1/2", "note": "on site 2 of O's 2 kinds (3 Hf at a mean 2.08 Å in the crystal); the PAW file's error in its metal's a is large", "HSE06": 35.1, "DD-PBE0": 35.6, "r²SCAN": 35.9, "PBEsol": 39.5}, {"member": "N_i, S = 1/2", "HSE06": 22.0, "DD-PBE0": 22.6, "r²SCAN": 23.9, "PBEsol": 28.7}], "agreement": {"margin": 1.0, "all methods": {"on_each_member's_sign": {"agree": 3, "disagree": 0}, "on_each_pair's_order": {"agree": 3, "disagree": 0}}, "DD-PBE0 against HSE06": {"on_each_member's_sign": {"agree": 3, "disagree": 0}, "on_each_pair's_order": {"agree": 3, "disagree": 0}, "mean_difference": 0.433, "mean_absolute_difference_as_percent_of_the_mean_size": 1.9, "mean_absolute_difference_in_changes_between_members_as_percent_of_their_mean_size": 0.9}, "r²SCAN against HSE06": {"on_each_member's_sign": {"agree": 3, "disagree": 0}, "on_each_pair's_order": {"agree": 3, "disagree": 0}, "mean_difference": 1.0, "mean_absolute_difference_as_percent_of_the_mean_size": 4.4, "mean_absolute_difference_in_changes_between_members_as_percent_of_their_mean_size": 3.5}, "PBEsol against HSE06": {"on_each_member's_sign": {"agree": 3, "disagree": 0}, "on_each_pair's_order": {"agree": 3, "disagree": 0}, "mean_difference": 4.52, "mean_absolute_difference_as_percent_of_the_mean_size": 20.0, "mean_absolute_difference_in_changes_between_members_as_percent_of_their_mean_size": 9.3}}}, {"quantity": "the principal hyperfine coupling of ¹⁷O, for the shell and along the axis where it's largest in HSE06, in MHz", "methods_and_checks": ["These are calculated by DFT in VASP, in HSE06, a dielectric-dependent PBE0, r²SCAN and PBEsol, all at HSE06's static structure, with no spin–orbit coupling. Even in the hybrids, a small isotropic part can be off by tens of per cent or more for that reason, as each record's tests on radicals show. Each cell has one k-point. For the same spin density a coupling goes as 1/S. Against measured couplings, HSE06's median error in size was 7% for nuclei other than transition-metal guests' own, which passed our check, and 39% for those, which missed it: d³ and d⁵ ions were too small, and the d⁷ and d⁸ ions of Co, Ni and Cu too large."], "members": [{"member": "Lu_Hf, S = 3/2", "note": "the PAW file's error in its metal's a is large", "HSE06": -99.1, "DD-PBE0": -97.0, "r²SCAN": -106.0, "PBEsol": -66.1}, {"member": "N_O, S = 1/2", "note": "on site 2 of O's 2 kinds (3 Hf at a mean 2.08 Å in the crystal); the PAW file's error in its metal's a is large", "HSE06": -52.0, "DD-PBE0": -51.4, "r²SCAN": -60.9, "PBEsol": -46.6}, {"member": "N_i, S = 1/2", "HSE06": -68.0, "DD-PBE0": -66.9, "r²SCAN": -75.0, "PBEsol": -57.6}], "agreement": {"margin": 1.0, "all methods": {"on_each_member's_sign": {"agree": 3, "disagree": 0}, "on_each_pair's_order": {"agree": 3, "disagree": 0}}, "DD-PBE0 against HSE06": {"on_each_member's_sign": {"agree": 3, "disagree": 0}, "on_each_pair's_order": {"agree": 3, "disagree": 0}, "mean_difference": 1.27, "mean_absolute_difference_as_percent_of_the_mean_size": 1.7, "mean_absolute_difference_in_changes_between_members_as_percent_of_their_mean_size": 3.2}, "r²SCAN against HSE06": {"on_each_member's_sign": {"agree": 3, "disagree": 0}, "on_each_pair's_order": {"agree": 3, "disagree": 0}, "mean_difference": -7.6, "mean_absolute_difference_as_percent_of_the_mean_size": 10.4, "mean_absolute_difference_in_changes_between_members_as_percent_of_their_mean_size": 4.2}, "PBEsol against HSE06": {"on_each_member's_sign": {"agree": 3, "disagree": 0}, "on_each_pair's_order": {"agree": 3, "disagree": 0}, "mean_difference": 16.3, "mean_absolute_difference_as_percent_of_the_mean_size": 22.3, "mean_absolute_difference_in_changes_between_members_as_percent_of_their_mean_size": 58.6}}}]}